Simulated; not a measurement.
{"formula": "GaTaO4", "space_group": "Pbcn", "property": "Bader charges", "method": {"name": "r²SCAN, with Bader's analysis of the density", "program": "our DFT code", "known_error": "In our tests on over 100 crystals, our DFT code's and VASP's mean charges of an element differed by 0.01 e in the median, and by about 0.3 e at most, in perchlorates, where our DFT code's match a calculation with all the electrons."}, "notes": ["A Bader charge is not an oxidation state: in a salt it's usually smaller, and in an alloy it also counts how the atoms share the space.", "Our own script averages the atoms' charges, and gives any maximum of the density on a bond between two like atoms of a non-metal or metalloid to those atoms.", "The values leave out spin–orbit coupling.", "The remaining notes are on the crystal's structure and ground state.", "In a wide-gap oxide of Ti, V, Nb, Ta, Mo or W, the gap in r²SCAN is typically 0 to 15% below the measured edge of absorption, by our tests."], "caution": "The crystal's structure or ground state is in some doubt; see the notes after the results.", "values": {"mean_charges_e": {"Ga": 2.04, "Ta": 3.07, "O": -1.28}, "mean_basin_volumes_Å3": {"Ga": 6.7, "Ta": 9.1, "O": 11.9}}, "structure": {"cell": {"a": 4.504, "b": 11.585, "c": 4.851}, "sites": [["Ga", "4c", 0, 0.0667, 0.25], ["Ta", "4c", 0, 0.3297, 0.25], ["O", "8d", 0.2298, 0.191, 0.0752], ["O", "8d", 0.2411, 0.0599, 0.5819]], "relaxed_in": "r²SCAN", "starting_structure": "a guess, made by putting other elements into another crystal's structure, and relaxing or resizing it with learned potentials"}, "ground_state": {"method": "r²SCAN", "program": "our DFT code", "energy_above_hull_meV_per_atom": 18, "magnetic_order": "none"}, "notes_on_the_results": {"notes": ["The remaining notes are on the crystal's structure and ground state.", "The crystal lies 18 meV per atom above another structure of this formula, one built by analogy with a form of InTaO₄, in space group P2/c."]}, "run_times": {"this_property": ["Our DFT code, r²SCAN single point with Bader charges (24 atoms, 168 k-points): 10 s on 16 vCPUs (AMD EPYC)."]}}